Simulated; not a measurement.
{"formula": "Fr2SrNb2O7", "space_group": "C2/m", "property": "relaxed structure and formation energy", "method": {"name": "r²SCAN", "program": "dft", "known_error": "On oxides and halides in our tests, it missed measured formation enthalpies by 0.07 eV per atom and volumes by 1% on average."}, "notes": ["A learned potential took the relaxation's first steps, and DFT finished it. No distortion of lower symmetry was looked for, except any that an order of spins or orbitals brings, so the crystal may be unstable against one.", "The values with spin–orbit coupling rest on a further run, with no atom moved. All the others leave it out.", "The hull is built from a list of measured and predicted phases of these elements, in the same method. Most of those were relaxed by a learned potential and then loosely by DFT, which in a few left the potential's cell as it was.", "A label such as O1 counts that element's sites, in the structure's order.", "Our list of phases has no other structure of this formula, so none was compared.", "Nearly all the compounds of Fr from which the hull is built are copies of like elements' compounds, so a missing competing phase is likelier than usual.", "Francium has no stable isotope, so this crystal is radioactive.", "The gap in r²SCAN is typically 20 to 30% too narrow, by our tests."], "structure": {"cell": {"a": 5.723, "b": 5.717, "c": 12.845, "beta": 102.62}, "sites": [["Fr", "4i", 0.189, 0, 0.3745], ["Sr", "2a", 0, 0, 0], ["Nb", "4i", 0.4037, 0, 0.8347], ["O", "2b", 0, 0.5, 0], ["O", "4i", 0.3467, 0, 0.6876], ["O", "8j", 0.1785, 0.2502, 0.849]], "relaxed_in": "r²SCAN", "before_relaxation": {"source": "a guess, made by putting other elements into another crystal's structure, with its cell estimated from like compounds, by learned potentials and a fit to DFT's volumes", "space_group": "C2/m", "cell": {"a": 5.774, "b": 5.761, "c": 12.498, "beta": 102.97}, "sites": [["Fr", "4i", 0.1905, 0, 0.3794], ["Sr", "2a", 0, 0, 0], ["Nb", "4i", 0.401, 0, 0.8275], ["O", "2b", 0, 0.5, 0], ["O", "4i", 0.3407, 0, 0.6742], ["O", "8j", 0.1736, 0.2495, 0.8428]]}}, "values": {"formation_energy_eV_per_atom": -2.798, "energy_above_hull_meV_per_atom": 9, "band_gap_eV": 2.22, "gap_is_direct": false, "least_direct_gap_eV": 2.84, "density_g_per_cm3": 6.73, "volume_Å3_per_atom": 17.09, "magnetic_order": "none", "formation_energy_with_spin_orbit_eV_per_atom": -2.801, "band_gap_with_spin_orbit_eV": 2.2, "least_direct_gap_with_spin_orbit_eV": 2.79, "dimensions_of_bonding": 3, "is_polar": false, "nearest_neighbours_Å": {"Nb–O": 1.85, "Sr–O": 2.76, "Fr–O": 2.94}, "neighbours": {"Fr": "9 O (4 at 2.94 to 2.99, 4 at 3.44 to 3.47 and 1 at 3.92 Å) and 4 Nb (1 at 3.84, 2 at 3.88 and 1 at 3.92 Å)", "Sr": "12 O (4 at 2.76, 4 at 2.78 and 4 at 2.86 Å) [SrO₁₂ cuboctahedron]", "Nb": "6 O at 1.85 to 2.10 Å [NbO₆ octahedron, uneven bonds, angles 83 to 97°]", "O1": "2 Nb at 2.07 Å (180° apart) and 4 Sr at 2.86 Å", "O2": "1 Nb at 1.85 Å and 5 Fr (4 at 2.94 to 2.99 and 1 at 3.92 Å)", "O3": "2 Nb at 1.96 and 2.10 Å (169° apart), 2 Sr at 2.76 and 2.78 Å and 2 Fr at 3.44 and 3.47 Å"}, "shortest_distances_of_other_pairs_Å": {"Sr–Nb": 3.46}, "lowest_mixture_of_other_formulas": [{"formula": "FrSr2Nb3O10", "space_group": "P4/mmm", "share_of_atoms": 0.667, "formation_energy_eV_per_atom": -3.056, "structure_is_by_analogy": true}, {"formula": "Fr3NbO4", "space_group": "Pnma", "share_of_atoms": 0.333, "formation_energy_eV_per_atom": -2.307, "structure_is_by_analogy": true}], "energy_above_that_mixture_meV_per_atom": 9}, "notes_on_the_results": {"notes": ["Through its 12 O, Sr shares faces with 4 Sr and 8 Nb, and corners with 4 Sr. Through its 6 O, Nb shares faces with 4 Sr, and corners with 5 Nb (Nb–O–Nb 169 to 180°). That count leaves out Fr.", "The strongest bonds, judged by their lengths, form a three-dimensional network, which would be layers without the Fr–O bonds of 3.92 Å or more.", "The formation energy is relative to bcc Fr (a calculated form, as the solid has never been made), fcc Sr (ferromagnetic in r²SCAN, unlike the real metal; the moments lower that metal by about 8 meV per Sr atom), bcc Nb and O₂ molecules.", "The relaxed crystal is itself among the listed phases, one built by analogy with a form of Cs₂SrNb₂O₇.", "No moments survive from a start with parallel spins.", "The band gap is indirect, from the zone-boundary point k = (1, 0, −0.5) to the zone-boundary point k = (0, 0, 0.5). The least direct gap lies at Γ. Here k is in the reciprocal axes of the conventional cell."]}, "run_times": {"relaxation_and_ground_state": ["The learned potential PET-MAD, first guess at the structure, which DFT may not use (12 atoms): 14 s on 4 vCPUs (Intel Xeon).", "r²SCAN single point, 2 runs (12 atoms): 15 s (32 k-points) and 40 s (48 k-points, spin-polarised) on 4 vCPUs (Intel Xeon).", "r²SCAN relaxation (12 atoms, 48 k-points, 14 steps): 3.4 min on 4 vCPUs (Intel Xeon).", "r²SCAN relaxation (12 atoms, 192 k-points, 2 steps): 10 s on 16 vCPUs (AMD EPYC).", "r²SCAN single point with band energies (12 atoms, 48 k-points, bands at 106 k-points): 16 s on 16 vCPUs (Intel Xeon).", "r²SCAN single point with band energies (12 atoms, 48 k-points, bands at 36 k-points): 32 s on 4 vCPUs (Intel Xeon).", "r²SCAN+SOC single point with band energies (12 atoms, 32 k-points, bands at 12 k-points): 14 s on 16 vCPUs (AMD EPYC).", "Together these used 31 vCPU-minutes."]}}